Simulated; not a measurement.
{"property": "segregation of a dopant, solute or vacancy to a planar fault", "host": "Mo", "host_structure": "bcc", "fault": "top of the slip by 1/2[1 -1 1] on (1 1 0)", "guest": "Cd on a site of Mo", "series": ["Guests on sites of Mo at the top of the slip by 1/2[1 -1 1] on (1 1 0) in bcc Mo"], "definition": "A segregation energy is that of the cell with the guest at a site, less that with it at the reference, 10.1 Å from the fault's middle. A negative one means that the fault binds the guest. The crystal has slipped by 0.50 of the vector, where its energy is highest, so a negative one lowers the barrier to slip.", "method": "r²SCAN, with plane waves and PAW, in a fixed periodic cell of 120 sites, in which the faults lie 22 Å apart and the guest 8.9 Å from its images. The learned potential PET-MAD, which knows no charge, relaxed 15 starts, with the guest or its neighbours pushed off each site. r²SCAN relaxed every atom, from each ideal site, keeping each start's symmetry, with each atomic plane's centre held sideways. The plane waves faded out smoothly about a cutoff of 450 eV, with Gaussian smearing of 0.2 eV, and energies are taken to zero width. It was relaxed on 4×3×1 k-points, and its energy is on 7×6×2 (generalised). The DFT code's search for lower electronic states ran on each final structure, on the coarser mesh, and included magnetic ones. PBEsol and RPBE repeated the main sites as single points on r²SCAN's structures, at 300 and 300 eV. The structures were scaled by 0.993 for PBEsol and 1.008 for RPBE, which brings the pure host to that functional's own volume. There is no spin–orbit coupling, and no vibration or temperature. Neighbours are listed out to 3.33 Å, or to 1.22 times the nearest one's distance if that is more.", "known_errors": "These segregation energies haven't been checked against measurements. Wider or longer cells, or denser k-meshes, moved the energies of ten substitutional solutes in nonmagnetic elemental metals by 0.005 eV (5%) on average, and at most by 0.02. Larger cells weren't tried in compounds. A search with three times the starts and no symmetry changed one of 13 cases drawn at random, none of them an interstitial, by over 0.01 eV. That was Ni in TiN, by 0.06, which can leave its site in several directions. A metal's expansion is an estimate, corrected by the finer mesh's stress and a guessed stiffness, and can differ by 0.05 Å from its relaxed structure's.", "segregation_energy_on_the_site_nearest_the_fault's_middle_eV": {"r2SCAN": -0.76, "PBEsol": -0.708, "RPBE": -0.692}, "agreement": "The methods agree on the sign. They span 0.068, or 9% of their mean size.", "sites": [{"height_ang": -1.21, "segregation_energy_eV": {"r2SCAN": -0.76, "PBEsol": -0.708, "RPBE": -0.692}, "r2SCAN": {"without_the_guest": {"neighbours_ang": "2 Mo at 2.723, 4 Mo at 2.729, 2 Mo at 2.787, 2 Mo at 3.145, 2 Mo at 3.151", "bader_charge_e": -0.01}, "neighbours_ang": "2 Mo at 2.792, 4 Mo at 2.798, 2 Mo at 2.854, 4 Mo at 3.127", "move_off_the_site_ang": 0.03, "bader_charge_e": -0.27, "segregation_on_the_coarser_mesh_eV": -0.776}}, {"height_ang": -3.44, "segregation_energy_eV": {"r2SCAN": -0.019, "PBEsol": 0.012, "RPBE": 0.008}, "r2SCAN": {"without_the_guest": {"neighbours_ang": "4 Mo at 2.723, 4 Mo at 2.729, 4 Mo at 3.146, 2 Mo at 3.151", "bader_charge_e": 0.0}, "neighbours_ang": "2 Mo at 2.796, 2 Mo at 2.804, 4 Mo at 2.813, 2 Mo at 3.082, 2 Mo at 3.131, 2 Mo at 3.140", "move_off_the_site_ang": 0.03, "bader_charge_e": -0.26, "segregation_on_the_coarser_mesh_eV": -0.04}}, {"height_ang": -5.66, "segregation_energy_eV": {"r2SCAN": 0.044}, "r2SCAN": {"without_the_guest": {"neighbours_ang": "2 Mo at 2.723, 6 Mo at 2.729, 2 Mo at 3.146, 4 Mo at 3.152", "bader_charge_e": 0.0}, "neighbours_ang": "6 Mo at 2.801, 2 Mo at 2.806, 4 Mo at 3.121, 2 Mo at 3.132", "move_off_the_site_ang": 0.0, "bader_charge_e": -0.24, "segregation_on_the_coarser_mesh_eV": 0.036}}, {"height_ang": -7.89, "segregation_energy_eV": {"r2SCAN": 0.002}, "r2SCAN": {"without_the_guest": {"neighbours_ang": "8 Mo at 2.729, 6 Mo at 3.151", "bader_charge_e": 0.0}, "neighbours_ang": "5 Mo at 2.801, 3 Mo at 2.806, 4 Mo at 3.124, 2 Mo at 3.130", "move_off_the_site_ang": 0.0, "bader_charge_e": -0.25, "segregation_on_the_coarser_mesh_eV": -0.009}}, {"height_ang": -10.11, "role": "the reference", "stands_at_eV": 0.0, "r2SCAN": {"without_the_guest": {"neighbours_ang": "8 Mo at 2.729, 6 Mo at 3.151", "bader_charge_e": 0.0}, "neighbours_ang": "5 Mo at 2.801, 3 Mo at 2.806, 4 Mo at 3.124, 2 Mo at 3.131", "move_off_the_site_ang": 0.0, "bader_charge_e": -0.25}}], "change_in_the_fault's_energy_for_each_percent_of_those_sites_mJ_per_m2": {"about": "It's an estimate for dilute guests spread at random, with no segregation. One part sums the energies on the 6 atomic planes of Mo nearest the fault, and is uncertain by about 0.7, from the reference alone. The other is from the fault's own stress, as each per cent changes the lattice by +0.064%, taken as alike along all axes.", "r2SCAN": -32.2, "its_parts": {"from_the_sites": -33.6, "from_the_lattice": 1.4}}, "relaxation_volume_at_the_reference_from_the_cell's_pressure_r2SCAN_ang3": 3.0, "clean_fault_r2SCAN": {"energy_mJ_per_m2": 1555, "expansion_along_the_normal_ang": 0.18, "volume_for_each_site_ang3": 15.77}, "perfect_crystal_r2SCAN": {"space_group": "Im-3m (229)", "unstrained_cell_to_which_the_indices_refer": {"a_ang": 3.151, "b_ang": 3.151, "c_ang": 3.151, "alpha": 90.0, "beta": 90.0, "gamma": 90.0}, "bulk_modulus_at_fixed_shape_and_sites_GPa": 272}, "structures_r2SCAN": {"about": "The atoms are those nearest the guest, in Å from it, with z along the fault's normal.", "cell_ang": [[7.277, -5.145, 0.0], [1.819, 10.291, 0.0], [0.455, -1.286, 22.457]], "at_a_height_of_-1.21_ang": ["Cd 0.000 0.000 0.000", "Mo 1.388 -0.025 2.420", "Mo -1.392 0.032 2.422", "Mo 2.797 -0.005 0.037", "Mo -2.798 0.001 0.042", "Mo 0.926 1.319 -2.288", "Mo -0.928 -1.319 -2.289", "Mo -0.951 2.690 -0.041", "Mo 0.950 -2.692 -0.043", "Mo -1.798 1.265 -2.223", "Mo 1.789 2.565 -0.037", "Mo -1.793 -2.562 -0.037", "Mo 1.799 -1.264 -2.224", "Mo -0.482 -2.587 2.412", "Mo 0.480 2.590 2.414", "Mo 2.267 -2.538 2.389", "Mo -2.269 2.541 2.393", "Mo -3.636 2.577 -0.052", "Mo 3.641 1.286 -2.252", "Mo -3.644 -1.284 -2.253", "Mo 0.014 -3.871 -2.254", "Mo -0.016 3.871 -2.255", "Mo 0.000 0.001 -4.482", "Mo 3.192 2.568 2.389", "Mo -3.188 -2.575 2.392", "Mo 4.108 0.008 2.440", "Mo -0.459 1.284 4.623", "Mo 0.457 -1.283 4.624"], "at_the_reference": ["Cd 0.000 0.000 0.000", "Mo -0.940 2.637 0.005", "Mo 2.800 -0.006 0.001", "Mo 0.937 -2.638 0.003", "Mo -2.802 0.002 0.003", "Mo 0.934 1.320 -2.290", "Mo 0.934 1.320 2.291", "Mo -0.938 -1.325 -2.289", "Mo -0.937 -1.322 2.293", "Mo -1.800 1.273 -2.210", "Mo 1.801 -1.276 -2.211", "Mo -1.801 1.273 2.216", "Mo 1.799 -1.276 2.216", "Mo 1.807 2.555 0.004", "Mo -1.807 -2.559 0.003", "Mo 3.638 -2.574 0.004", "Mo -0.005 3.868 -2.230", "Mo 3.648 1.284 -2.232", "Mo -3.650 -1.286 -2.232", "Mo -0.006 3.869 2.236", "Mo 0.005 -3.871 -2.231", "Mo 0.000 -0.002 -4.469", "Mo 3.649 1.283 2.237", "Mo -3.651 -1.286 2.237", "Mo 0.005 -3.872 2.236", "Mo -0.002 -0.001 4.477"]}, "run_times": ["r²SCAN relaxation of the perfect crystal, in the DFT code (1 atoms): 13 s on 8 vCPUs (AMD EPYC).", "r²SCAN single points of the perfect crystal, in the DFT code (10 atoms): 82 s on 8 vCPUs (AMD EPYC).", "r²SCAN relaxations and single points along a slip, in the DFT code (10 atoms): 1,217 s on 16 vCPUs (AMD EPYC).", "a search of a guest's sites and forms on the learned potential PET-MAD (120 atoms): 51 s on 16 vCPUs (AMD EPYC).", "r²SCAN runs of the wide cell without a guest, in the DFT code, 2 runs (120 atoms): 372 to 1,211 s each on 16 vCPUs (AMD EPYC).", "r²SCAN relaxation and single point of a guest at one site, in the DFT code, 5 runs (120 atoms): 1,896 to 2,721 s each on 16 vCPUs (AMD EPYC, Intel Xeon).", "PBEsol search for the perfect crystal's volume, in the DFT code (1 atoms): 5 s on 8 vCPUs (AMD EPYC).", "PBEsol single points on r²SCAN's structures, in the DFT code, 3 runs (120 atoms): 566 to 683 s each on 16 vCPUs (AMD EPYC, Intel Xeon).", "RPBE search for the perfect crystal's volume, in the DFT code (1 atoms): 6 s on 8 vCPUs (AMD EPYC).", "RPBE single points on r²SCAN's structures, in the DFT code, 3 runs (120 atoms): 619 to 683 s each on 16 vCPUs (AMD EPYC, Intel Xeon)."]}